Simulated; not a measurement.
{"reaction": "Rh(hfac)(CO)2 + SiH2I2 → RhI(CO)2 + SiH2IOC(CF3)(CHC(CF3)(O))", "what": "Exchange of ligands in the gas: hfac on Rh changes places with I on the Si of SiH2I2.", "abbreviations": {"hfac": "hexafluoroacetylacetonate, C5HO2F6"}, "about": "One reaction of two uncharged molecules in the gas. The first is a precursor for atomic layer or chemical vapour deposition, a fragment of one or the product of its earlier exchanges, and the other a co-reactant, etchant, by-product or radical that it may meet. Such reactions run where doses overlap, and are only analogues of those on a surface. The reaction was listed by rule, so the same pair may react faster in another way, and its molecules may never have been made. Each is taken as a monomer, though some, such as BH3 and many of Al's, dimerise. Formulas show which atoms are joined, and no multiple bonds.", "method": {"program": "PySCF 2.15.1, in Gaussian basis sets with density fitting. Elements beyond Kr have scalar-relativistic core potentials, and lighter ones no relativity.", "search": "The learned potential OrbMol-v2 searched each molecule's shapes, conformers and spins. It sought the path from random guesses with the bonds half made, and by drawing the free molecules together, and followed each saddle down on both sides. Isomers of one complex are taken to interconvert freely.", "structures": "The lowest few forms of each molecule and the lowest path's saddles were relaxed in ωB97X-D3(BJ), in def2-TZVP with def2-SVP on C and H. So were that path's intermediates, and the reactants' complex and the deepest one where the potential binds them by over 34 kJ/mol, in one whole spin. That functional also gave the harmonic vibrations (by finite differences), the dipoles, the Mayer bond orders and the Hirshfeld charges, whose free atoms are spherical, spin-restricted Hartree–Fock ones.", "energies": "Single points on those structures in def2-TZVPD, with no counterpoise correction. ωB97M-V is the main method, and each molecule has the spin that is lowest in it. Open shells are unrestricted, and so is a singlet saddle, pair's complex or molecule with a partly filled d shell, where ωB97X-D3(BJ) finds that lower. Those states were tested for stability only in that functional, from which the others start. The d⁰ molecules of Cr, Ru and Os were tested too, unless a doubt says otherwise, but are taken as open shells only where all four functionals prefer that by 8 kJ/mol or more, since exact exchange favours it. Other singlet molecules are restricted and untested. r²SCAN has no exact exchange, and usually puts barriers too low. Spin–orbit coupling is left out, but for the levels of free O, OH and halogen atoms, which are from separate first-order PBE0 runs in our DFT code.", "thermal_terms": "Ideal gases at 1 bar, of rigid rotors with unscaled harmonic vibrations, each in one conformer. The entropy of modes under about 100 cm⁻¹ is damped by Grimme's formula. All the methods share these terms.", "rates": "Transition-state theory from the free reactants over each saddle, with Eckart's tunnelling. That is in series with their meeting, as hard spheres 5 Å across, and with the products' parting, by detailed balance with such a meeting (or for a single product, with its falling apart at kT/h). They're forward rates, in the limit of high pressure, with any complex in a steady state. An error of 10 kJ/mol changes one eightfold at 300 °C. The shared entropies' error can be tenfold too, and isn't in the spread."}, "known_errors": ["Against measurements on small molecules, ωB97M-V missed three of our five marks. Its reaction enthalpies are off by 7 kJ/mol on average (8%) in 27 cases with no transition metal, which passed, and by 20 (24%) in 14 with one, which missed. Its 16 rates of abstraction are off threefold on average, which passed. Its 12 other rates are off twentyfold, and their changes between like cases by 106%, which missed. The worst are its only two of transition metals: Ti(NMe2)4 with NH3 is ten million times too slow, for no known reason, and Fe(CO)4 with H2, which changes spin, 20,000 times too fast. Its 20 activation energies are off by 7 kJ/mol (42%), which missed. In that order CCSD(T), which lacks that Ti case, is off by 6%, 16%, elevenfold, eightfold and 21%. Four more cases have no calculated rate. Nearly all the rates are of silanes and germanes, and none is of Mo, W, Ru, Rh or Ir, nor of an exchange between centres, a silylation, an addition to an oxo or a transfer of O.", "In 47 random cases with a rate, most of them small, a separate search from other random starts gave one over ten times higher in 1 (2%), by 300,000 times, and over ten times lower in 2.", "DFT refines only the potential's lowest saddle for a stage, unless that fails. "], "molecules": {"Rh(hfac)(CO)2": {"spin": "singlet", "reacting_bonds": ["Rh–O 2.05 Å, order 0.37; summed over that group's 2 donor atoms, 0.74"], "charges_e": ["Rh +0.25"], "dipole_D": 1.22, "symmetry_number": 2}, "SiH2I2": {"spin": "singlet", "reacting_bonds": ["Si–I 2.41 Å, order 1.18"], "charges_e": ["Si +0.24"], "dipole_D": 0.84, "symmetry_number": 2}, "RhI(CO)2": {"spin": "singlet", "reacting_bonds": ["Rh–I 2.53 Å, order 0.92"], "charges_e": ["Rh +0.21"], "dipole_D": 3.03, "symmetry_number": 1}, "SiH2IOC(CF3)(CHC(CF3)(O))": {"spin": "singlet", "reacting_bonds": ["Si–O 1.68 Å, order 0.95; summed over that group's 2 donor atoms, 1.08"], "charges_e": ["Si +0.36"], "dipole_D": 1.01, "symmetry_number": 1}}, "reaction_enthalpy_at_298_K_kJ_mol": {"ωB97M-V": 69.3, "PW6B95-D3(BJ)": 69.0, "PBE0-D3(BJ)": 74.0, "r²SCAN-D4": 81.8, "range": "12.8 kJ/mol, 17% of their mean size", "signs": "agree"}, "of_which_zero_point_kJ_mol": -1.0, "reaction_entropy_at_298_K_J_mol_K": 30.1, "ωB97M-V_reaction_free_energy_at_1_bar_kJ_mol": {"100 °C": 58.4, "200 °C": 55.9, "300 °C": 53.5, "400 °C": 51.1}, "paths": [{"whole_spin": "singlet", "tries": 176, "path": "The lowest found. A lower one may exist.", "stages": [{"saddle_between": "the reactants' complex and the products' complex, by descents on the potential, whose saddle is like this one", "imaginary_mode_cm-1": "58i", "enthalpy_over_the_free_reactants_at_298_K_kJ_mol": {"ωB97M-V": 65.6, "PW6B95-D3(BJ)": 58.8, "PBE0-D3(BJ)": 66.3, "r²SCAN-D4": 74.5, "range": "15.7 kJ/mol, 24% of their mean size", "signs": "agree"}, "of_which_zero_point_kJ_mol": 2.6, "entropy_at_298_K_J_mol_K": -193.3, "parting": ["Rh–O 2.11 Å, order 0.20", "Si–I 2.72 Å, order 0.66"], "forming": ["Rh–I 2.65 Å, order 0.62", "Si–O 1.84 Å, order 0.67"], "charge_on_the_first_reactants_atoms_e": 0.12, "structure_Å": "Rh 0.00 0.00 0.00; C -1.16 -0.08 -1.49; O -1.86 -0.13 -2.38; C 0.35 1.78 -0.32; O 0.58 2.88 -0.50; O -0.29 -2.08 0.25; C -0.40 -3.03 1.02; C -0.66 -3.05 2.42; H -0.63 -4.01 2.93; C -0.93 -1.93 3.17; O -1.11 -0.75 2.70; C -1.03 -2.08 4.71; F -0.86 -3.34 5.11; F -2.22 -1.66 5.15; F -0.07 -1.33 5.29; C -0.16 -4.41 0.33; F -0.83 -4.47 -0.82; F -0.55 -5.44 1.09; F 1.15 -4.55 0.08; I 0.60 2.81 4.36; Si -0.69 0.94 3.31; H -1.37 1.61 2.19; H -1.51 0.73 4.51; I 1.62 0.19 2.08"}], "lowest_complexes_found": [{"what": "the products' complex", "enthalpy_over_the_free_reactants_at_298_K_kJ_mol": {"ωB97M-V": -46.6, "PW6B95-D3(BJ)": -51.2, "PBE0-D3(BJ)": -47.0, "r²SCAN-D4": -32.2, "range": "19.0 kJ/mol, 43% of their mean size", "signs": "agree"}, "entropy_at_298_K_J_mol_K": -182.8, "parting": ["Rh–O 4.30 Å, order 0.00", "Si–I 3.18 Å, order 0.27"], "forming": ["Rh–I 2.63 Å, order 0.65", "Si–O 1.79 Å, order 0.78; summed over that group's 2 donor atoms, 1.44"], "other_bonds_between_the_two": ["Rh–I 2.64 Å, order 0.58"], "charge_on_the_first_reactants_atoms_e": 0.11}]}], "rates": {"°C": [100, 200, 300, 400], "log10_rate_constant_cm3_per_molecule_and_s": {"ωB97M-V": [-25.8, -23.8, -22.5, -21.5], "PW6B95-D3(BJ)": [-24.9, -23.1, -21.8, -21.0], "PBE0-D3(BJ)": [-25.9, -23.9, -22.5, -21.6], "r²SCAN-D4": [-27.1, -24.8, -23.3, -22.2], "range": [2.2, 1.7, 1.5, 1.2]}, "ωB97M-V_log10_chance_per_collision": [-16.1, -14.1, -12.8, -11.9], "ωB97M-V_limited_at_300_°C_by": "a saddle", "ωB97M-V_tunnelling_factor_at_the_highest_saddle": [1.0, 1.0, 1.0, 1.0]}, "run_times": ["search over shapes, conformers and spins, with the learned potential OrbMol-v2, 4 runs (5 to 19 atoms): 13 to 129 s each on 4 vCPUs (AMD EPYC).", "ωB97X-D3(BJ) relaxations and vibrations, and single points in four functionals, in PySCF (19 atoms): 2,607 s on 32 vCPUs (Intel Xeon).", "ωB97X-D3(BJ) relaxations and vibrations, and single points in four functionals, in PySCF (5 atoms): 118 s on 4 vCPUs (AMD EPYC).", "ωB97X-D3(BJ) relaxations and vibrations, and single points in four functionals, in PySCF, 2 runs (6 to 18 atoms): 2,351 to 3,495 s each on 16 vCPUs (AMD EPYC, Intel Xeon).", "search for a reaction's path, with the learned potential OrbMol-v2, 2 runs (24 atoms): 931 to 1,837 s each on 16 vCPUs (AMD EPYC, Intel Xeon).", "ωB97X-D3(BJ) saddle search and vibrations, and single points in four functionals, in PySCF (24 atoms): 11,332 s on 32 vCPUs (AMD EPYC).", "ωB97X-D3(BJ) relaxation of a complex, its vibrations, and single points in four functionals, in PySCF (24 atoms): 16,845 s on 32 vCPUs (Intel Xeon)."]}